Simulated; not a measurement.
{"subject": "Diffusion of Al in place of Si, with one Si vacancy, along the (114)[1-10] symmetric tilt boundary of MoSi2 (C11b)", "series": ["Vacancies, alone or with a guest, diffusing along the (114)[1-10] symmetric tilt boundary of MoSi2 (C11b), in which the moving element changes", "Diffusion of Al in place of Si, with one Si vacancy, along grain boundaries of MoSi2 (C11b), in which the boundary changes"], "method": "Plane-wave PAW r²SCAN, at a cutoff of 450 eV, with no spin–orbit coupling, zero-point energy, tunnelling or entropy. The periodic cell has 144 sites and one defect, 9.1 Å from its images. Its size is fixed, as are the atoms at its second boundary, 12.0 Å away. The perfect crystal's cell has 81 sites, and meshes that are about as dense. The perfect crystal's lowest form was also relaxed in r²SCAN in a cell of 432 sites. That changes its lowest energy by -0.74 eV in r²SCAN, -0.63 eV in PBEsol and -0.62 eV in RPBE, and the segregation energies count from there. The perfect crystal's barriers are still the smaller cell's. A learned potential proposed the defect's forms and the hops between them, some of several atoms at once, within about 4.5 Å of the boundary. An optimiser of ours then relaxed on r²SCAN's forces the forms that might be lowest, and the forms and saddles of the lowest routes, aiming at 0.03 eV/Å, on 4 k-points and with a Gaussian smearing of 0.25 eV. Those runs had no spin. It passed by those of the host's hops that the potential, corrected by the case's DFT results, put about 0.3 eV or more under their route's top. Hops in which atoms pass from site to site in a ring round the cell, or that take an antisite about half its width from the rest of the defect, were left out. Each relaxed hop was traced from end to end, in steps that move no atom by more than about 1 Å, so a short one may have no points but its ends and its top. No frequencies were calculated. Each energy is a single point on 29 k-points, with a search for lower electronic states, extrapolated from a smearing of 0.15 eV. There the program solves a few k-points and interpolates to the rest, and the search's trials take a coarser mesh. The other methods are such single points on r²SCAN's deciding structures, on 29 k-points, scaled to their own volume of MoSi2: PBEsol (300 eV, lengths × 0.9978) and RPBE (300 eV, lengths × 1.0101). Lengths, charges and moments are r²SCAN's. A route is a chain of hops that carries Al on without end, at least partly along the named direction, and its migration barrier is its highest point over that defect's lowest form. A guest and its vacancy or extra atom travel together, within about half the cell's width, so routes on which they part are left out. Of the host's atoms only Si was sent from site to site, so forms and routes with antisites weren't sought, though any that turned up count. They could raise or lower the barrier. Each migration barrier counts from the lowest state in its own cell, so where the boundary binds the mover it can have a higher one than the crystal and still carry more.", "known_errors": "In random cases without a gap, a second search, twice as hard and on another potential, changed the easiest direction's value by 0.03 eV on average (2% of the mean value), and by over 0.1 eV in 4 of 32, and the other direction's by 0.02 eV on average (1% of the mean value), and by over 0.1 eV in 3 of 32. In tests, mostly of metals' grain boundaries, a new search in a cell of about twice the area changed the easiest direction's value by 0.15 eV on average (8% of the mean value), and by over 0.1 eV in 7 of 12, and the other direction's by 0.13 eV on average (6% of the mean value), and by over 0.1 eV in 3 of 11. One ordered boundary or interface at 0 K isn't a real one, which is more disordered and has many routes. In MoSi2 and WSi2 a defect's energy can converge slowly with the cell's size. So a weak binding's sign may differ at a lower coverage. ", "lab_check": "Too few measurements could be compared to pass or fail our migration barriers in conducting compounds. The mean error of r²SCAN was 1.56 eV for 3 loosely measured activation energies of guests in films of TiN (205% of their size, with all of ours too high). Such measurements disagree widely, and a film may have open gaps between its grains.", "clean_boundary": {"method": "r²SCAN", "crystal": "C11b", "disorientation_deg": 81.73, "energy_J_m2": 1.927, "excess_volume_A": 0.18, "work_of_separation_J_m2": 3.55, "roomiest_hole_radius_A": 2.0, "roomiest_hole_radius_in_the_bulk_A": 1.73, "repeat_in_coincidence_cells": 1, "found_by": "A search of 1,201 trials on interatomic potentials, ranked by the learned PET-MAD, varied the grains' slide, the boundary's number of atoms and its repeat, at the crystal's composition. r²SCAN relaxed the lowest candidates, and this is the lowest of those that ended soundly, or the simplest that ties with it."}, "in_the_perfect_crystal": [{"defect": "Al in place of Si, with one Si vacancy", "searched": {"PET-MAD": {"starts": 42, "forms": 11, "paths": 26}, "r²SCAN": {"forms": 10, "paths": 2, "further_tops_looked_at": 1}}, "forms": [{"form": "A", "Al": {"neighbours_A": {"Si": [2.56, 2.56, 2.64, 2.72, 2.95, 2.95, 3.31, 3.31], "Mo": [2.6, 2.63, 2.7, 2.7, 2.83]}, "next_atom_beyond_those_A": 4.03, "Voronoi_volume_A3": 15.2, "from_the_nearest_Si_site_A": 0.2, "Bader_charge_e": 1.86}, "emptiest_Si_site_before_it_was_emptied": {"neighbours_A": {"Si": [2.58, 2.63, 2.63, 2.63, 2.63, 3.2, 3.2, 3.2, 3.2], "Mo": [2.6, 2.6, 2.6, 2.6, 2.62]}, "next_atom_beyond_those_A": 4.11, "Voronoi_volume_A3": 13.4}, "nearest_atom_to_that_site_now_A": 2.43, "Al_to_that_A": 2.43, "over_the_lowest_form_eV": {"r²SCAN": 0.0}}, {"form": "B", "Al": {"neighbours_A": {"Si": [2.59, 2.61, 2.62, 2.62, 2.62, 3.17, 3.18, 3.18, 3.19], "Mo": [2.63, 2.65, 2.66, 2.66, 2.66]}, "next_atom_beyond_those_A": 4.12, "Voronoi_volume_A3": 13.6, "from_the_nearest_Si_site_A": 0.02, "Bader_charge_e": 1.95}, "emptiest_Si_site_before_it_was_emptied": {"neighbours_A": {"Si": [2.58, 2.63, 2.63, 2.63, 2.63, 3.2, 3.2, 3.2, 3.2], "Mo": [2.6, 2.6, 2.6, 2.6, 2.62]}, "next_atom_beyond_those_A": 4.11, "Voronoi_volume_A3": 13.4}, "nearest_atom_to_that_site_now_A": 2.46, "Al_to_that_A": 6.41, "over_the_lowest_form_eV": {"r²SCAN": 0.04}}, {"form": "C", "Al": {"neighbours_A": {"Si": [2.59, 2.61, 2.61, 2.62, 2.65, 3.15, 3.15, 3.2, 3.2], "Mo": [2.61, 2.64, 2.67, 2.67, 2.68]}, "next_atom_beyond_those_A": 4.12, "Voronoi_volume_A3": 13.6, "from_the_nearest_Si_site_A": 0.04, "Bader_charge_e": 1.95}, "emptiest_Si_site_before_it_was_emptied": {"neighbours_A": {"Si": [2.58, 2.63, 2.63, 2.63, 2.63, 3.2, 3.2, 3.2, 3.2], "Mo": [2.6, 2.6, 2.6, 2.6, 2.62]}, "next_atom_beyond_those_A": 4.11, "Voronoi_volume_A3": 13.4}, "nearest_atom_to_that_site_now_A": 2.45, "Al_to_that_A": 4.48, "over_the_lowest_form_eV": {"r²SCAN": 0.06}}, {"form": "D", "Al": {"neighbours_A": {"Si": [2.57, 2.57, 2.57, 2.63, 2.63, 3.17, 3.17, 3.28], "Mo": [2.64, 2.64, 2.65, 2.68, 2.68]}, "next_atom_beyond_those_A": 4.01, "Voronoi_volume_A3": 13.7, "from_the_nearest_Si_site_A": 0.05, "Bader_charge_e": 1.93}, "emptiest_Si_site_before_it_was_emptied": {"neighbours_A": {"Si": [2.58, 2.63, 2.63, 2.63, 2.63, 3.2, 3.2, 3.2, 3.2], "Mo": [2.6, 2.6, 2.6, 2.6, 2.62]}, "next_atom_beyond_those_A": 4.11, "Voronoi_volume_A3": 13.4}, "nearest_atom_to_that_site_now_A": 2.46, "Al_to_that_A": 3.16, "over_the_lowest_form_eV": {"r²SCAN": 0.18}}], "main_hops": [{"hop": 1, "between_forms": ["A", "A"], "atoms_that_move_A": [["Al", 2.23]], "Al_at_the_top": {"neighbours_A": {"Mo": [2.43, 2.43], "Si": [2.58, 2.58, 2.58, 2.58]}, "next_atom_beyond_those_A": 3.23, "Voronoi_volume_A3": 16.6, "Bader_charge_e": 1.91}, "top_over_its_two_ends_eV": {"r²SCAN": [0.51, 0.51]}, "top_over_the_lowest_form_eV": {"r²SCAN": 0.51}}, {"hop": 2, "between_forms": ["A", "D"], "atoms_that_move_A": [["Si", 2.35]], "Si_at_the_top": {"neighbours_A": {"Mo": [2.36, 2.38], "Si": [2.54, 2.58, 2.65], "Al": [2.61]}, "next_atom_beyond_those_A": 3.1, "Voronoi_volume_A3": 16.5, "Bader_charge_e": -0.12}, "top_over_its_two_ends_eV": {"r²SCAN": [0.6, 0.42]}, "top_over_the_lowest_form_eV": {"r²SCAN": 0.6}}], "lowest_route_in_any_direction": {"hops_in_a_repeat": 10, "repeat_A": 4.53, "highest_hop": 2, "migration_barrier_eV": {"r²SCAN": 0.6, "PBEsol": 0.62, "RPBE": 0.56}}}], "at_the_boundary": [{"defect": "Al in place of Si, with one Si vacancy", "searched": {"PET-MAD": {"starts": 292, "forms": 272, "paths": 483}, "r²SCAN": {"forms": 21, "paths": 12, "further_tops_looked_at": 3}}, "forms": [{"form": "A", "Al": {"height_A": 0.52, "neighbours_A": {"Mo": [2.64, 2.74, 2.8, 2.92, 3.01, 3.1, 3.25], "Si": [2.84, 2.94, 2.95, 2.96, 3.18, 3.25]}, "next_atom_beyond_those_A": 3.49, "Voronoi_volume_A3": 17.9, "from_the_nearest_Si_site_A": 0.65, "Bader_charge_e": 1.07}, "emptiest_Si_site_before_it_was_emptied": {"height_A": 0.24, "neighbours_A": {"Si": [2.28, 2.34, 2.5, 2.51, 2.7], "Mo": [2.46, 2.52, 2.66]}, "next_atom_beyond_those_A": 2.99, "Voronoi_volume_A3": 13.2}, "nearest_atom_to_that_site_now_A": 1.74, "Al_to_that_A": 1.74, "over_the_lowest_form_eV": {"r²SCAN": 0.0}}, {"form": "B", "Al": {"height_A": 0.51, "neighbours_A": {"Mo": [2.56, 2.76, 2.76, 2.97, 3.02, 3.13, 3.24], "Si": [2.84, 2.91, 2.93, 2.97, 3.15, 3.17]}, "next_atom_beyond_those_A": 3.43, "Voronoi_volume_A3": 17.4, "from_the_nearest_Si_site_A": 0.62, "Bader_charge_e": 1.22}, "emptiest_Si_site_before_it_was_emptied": {"height_A": 0.24, "neighbours_A": {"Si": [2.28, 2.34, 2.5, 2.51, 2.7], "Mo": [2.46, 2.52, 2.66]}, "next_atom_beyond_those_A": 2.99, "Voronoi_volume_A3": 13.2}, "nearest_atom_to_that_site_now_A": 1.58, "Al_to_that_A": 1.79, "host_atoms_well_off_their_sites": 2, "over_the_lowest_form_eV": {"r²SCAN": 0.06}}, {"form": "C", "Al": {"height_A": 0.51, "neighbours_A": {"Mo": [2.64, 2.76, 2.79, 2.88, 3.06, 3.14, 3.21], "Si": [2.89, 2.9, 2.91, 2.98, 3.18, 3.3]}, "next_atom_beyond_those_A": 3.41, "Voronoi_volume_A3": 17.9, "from_the_nearest_Si_site_A": 0.59, "Bader_charge_e": 1.07}, "emptiest_Si_site_before_it_was_emptied": {"height_A": 0.24, "neighbours_A": {"Si": [2.28, 2.34, 2.5, 2.51, 2.7], "Mo": [2.46, 2.52, 2.66]}, "next_atom_beyond_those_A": 2.99, "Voronoi_volume_A3": 13.2}, "nearest_atom_to_that_site_now_A": 1.57, "Al_to_that_A": 5.07, "host_atoms_well_off_their_sites": 4, "over_the_lowest_form_eV": {"r²SCAN": 0.09}}, {"form": "D", "Al": {"height_A": 3.0, "neighbours_A": {"Si": [2.62, 2.62, 2.63, 2.63, 2.65, 3.04, 3.1, 3.16, 3.19], "Mo": [2.62, 2.65, 2.66, 2.66, 2.71]}, "next_atom_beyond_those_A": 4.1, "Voronoi_volume_A3": 13.7, "from_the_nearest_Si_site_A": 0.02, "Bader_charge_e": 1.91}, "emptiest_Si_site_before_it_was_emptied": {"height_A": 0.24, "neighbours_A": {"Si": [2.28, 2.34, 2.5, 2.51, 2.7], "Mo": [2.46, 2.52, 2.66]}, "next_atom_beyond_those_A": 2.99, "Voronoi_volume_A3": 13.2}, "nearest_atom_to_that_site_now_A": 2.04, "Al_to_that_A": 4.2, "over_the_lowest_form_eV": {"r²SCAN": 0.48}}, {"form": "E", "Al": {"height_A": 2.52, "neighbours_A": {"Si": [2.51, 2.54, 2.63, 2.65, 3.02, 3.15], "Mo": [2.63, 2.68, 2.72, 2.72, 2.74]}, "next_atom_beyond_those_A": 3.2, "Voronoi_volume_A3": 14.9, "from_the_nearest_Si_site_A": 0.15, "Bader_charge_e": 1.83}, "emptiest_Si_site_before_it_was_emptied": {"height_A": 1.65, "neighbours_A": {"Si": [2.39, 2.54, 2.59, 2.62, 2.7, 2.82, 3.11, 3.15], "Mo": [2.54, 2.55, 2.55, 2.77]}, "next_atom_beyond_those_A": 3.59, "Voronoi_volume_A3": 13.4}, "nearest_atom_to_that_site_now_A": 1.91, "Al_to_that_A": 2.48, "over_the_lowest_form_eV": {"r²SCAN": 1.33}}, {"form": "F", "Al": {"height_A": 1.66, "neighbours_A": {"Si": [2.41, 2.51, 2.58, 2.66, 2.78, 2.97], "Mo": [2.6, 2.62, 2.71, 2.83]}, "next_atom_beyond_those_A": 3.22, "Voronoi_volume_A3": 14.4, "from_the_nearest_Si_site_A": 0.15, "Bader_charge_e": 1.81}, "emptiest_Si_site_before_it_was_emptied": {"height_A": 2.56, "neighbours_A": {"Si": [2.51, 2.57, 2.59, 2.62, 2.63], "Mo": [2.57, 2.58, 2.62, 2.62, 2.67]}, "next_atom_beyond_those_A": 3.16, "Voronoi_volume_A3": 13.2}, "nearest_atom_to_that_site_now_A": 1.73, "Al_to_that_A": 2.48, "host_atoms_well_off_their_sites": 1, "over_the_lowest_form_eV": {"r²SCAN": 1.52}}, {"form": "G", "Al": {"height_A": 1.02, "neighbours_A": {"Si": [2.4, 2.84, 2.97], "Mo": [2.55, 2.6, 2.75, 2.77, 2.81]}, "next_atom_beyond_those_A": 3.14, "Voronoi_volume_A3": 17.1, "from_the_nearest_Si_site_A": 0.04, "Bader_charge_e": 1.27}, "emptiest_Si_site_before_it_was_emptied": {"height_A": 3.01, "neighbours_A": {"Mo": [2.57, 2.6, 2.61, 2.63, 2.68], "Si": [2.57, 2.63, 2.63, 2.63, 2.64, 3.11, 3.15, 3.18, 3.2]}, "next_atom_beyond_those_A": 4.08, "Voronoi_volume_A3": 13.4}, "nearest_atom_to_that_site_now_A": 2.46, "Al_to_that_A": 2.55, "over_the_lowest_form_eV": {"r²SCAN": 2.75}}], "main_hops": [{"hop": 1, "between_forms": ["E", "F"], "atoms_that_move_A": [["Al", 2.33], ["Si", 0.96]], "Al_at_the_top": {"height_A": 2.07, "neighbours_A": {"Si": [2.46, 2.47, 2.5, 2.7, 2.86], "Mo": [2.48, 2.61, 2.95]}, "next_atom_beyond_those_A": 3.2, "Voronoi_volume_A3": 16.1, "Bader_charge_e": 1.82}, "top_over_its_two_ends_eV": {"r²SCAN": [0.77, 0.57]}, "top_over_the_lowest_form_eV": {"r²SCAN": 2.09}}, {"hop": 2, "between_forms": ["D", "G"], "atoms_that_move_A": [["Al", 2.54], ["Si", 2.16]], "Al_at_the_top": {"height_A": 1.9, "neighbours_A": {"Mo": [2.44, 2.46, 2.48, 2.5]}, "next_atom_beyond_those_A": 2.85, "Voronoi_volume_A3": 17.8, "Bader_charge_e": 1.32}, "top_over_its_two_ends_eV": {"r²SCAN": [2.98, 0.71]}, "top_over_the_lowest_form_eV": {"r²SCAN": 3.46}}], "lowest_route_along_[1-10]": {"hops_in_a_repeat": 10, "repeat_A": {"[1-10]": 4.53, "[22-1]": 0.0}, "highest_hop": 1, "migration_barrier_eV": {"r²SCAN": 2.09, "PBEsol": 2.21, "RPBE": 2.03}}, "lowest_route_along_[22-1]": {"hops_in_a_repeat": 22, "repeat_A": {"[1-10]": 2.26, "[22-1]": 5.98}, "highest_hop": 2, "migration_barrier_eV": {"r²SCAN": 3.46, "PBEsol": 3.45, "RPBE": 3.22}}}], "result": {"in the perfect crystal": {"migration_barrier_eV": {"r²SCAN": 0.6, "PBEsol": 0.62, "RPBE": 0.56}}, "along [1-10]": {"migration_barrier_eV": {"r²SCAN": 2.09, "PBEsol": 2.21, "RPBE": 2.03}}, "along [22-1]": {"migration_barrier_eV": {"r²SCAN": 3.46, "PBEsol": 3.45, "RPBE": 3.22}}, "segregation_energy_eV_negative_if_bound": {"r²SCAN": -2.42, "PBEsol": -2.59, "RPBE": -2.29}, "easiest_top_over_the_lowest_state_in_the_perfect_crystal_eV": {"r²SCAN": -0.32, "PBEsol": -0.38, "RPBE": -0.26}, "easiest_direction_less_the_perfect_crystal_eV": {"r²SCAN": 1.49, "PBEsol": 1.59, "RPBE": 1.48}, "agreement": "The methods agree on the sign. In r²SCAN, PBEsol and RPBE the migration barrier is higher along the boundary. They span 0.11 eV, or 7% of the largest.", "with_the_segregation_energy_counted": {"about": "That difference plus the segregation energy is the change in the activation energy of the flux that this defect carries, while it's dilute and in equilibrium with the perfect crystal. A strongly bound one soon fills its sites, and then gains less. Another defect may carry more.", "easiest_direction_less_the_perfect_crystal_eV": {"r²SCAN": -0.93, "PBEsol": -1.0, "RPBE": -0.82}, "agreement": "The methods agree on the sign. In r²SCAN, PBEsol and RPBE that flux has a lower activation energy along the boundary. They span 0.18 eV, or 18% of the largest."}, "log10_rates": {"about": "The common logarithm of (kT/h) exp(−E/kT), per second, with that migration barrier as E. The prefactor is assumed, and entropies and correlation are left out, so it may be off by a few powers of ten. It's for a defect that is already there.", "at_100_C": {"easiest direction": {"r²SCAN": -15.3, "PBEsol": -17.0, "RPBE": -14.5, "spread": 2.5}, "perfect crystal": {"r²SCAN": 4.8, "PBEsol": 4.5, "RPBE": 5.3, "spread": 0.8}}, "at_400_C": {"easiest direction": {"r²SCAN": -2.5, "PBEsol": -3.4, "RPBE": -2.1, "spread": 1.3}, "perfect crystal": {"r²SCAN": 8.7, "PBEsol": 8.5, "RPBE": 9.0, "spread": 0.5}}}}, "structures": {"of": "Al in place of Si, with one Si vacancy, at the boundary, relaxed in r²SCAN", "cell_A": [[6.792, -5.9819, 0.0], [6.792, 5.9819, 0.0], [0.0, 0.0, 24.0344]], "boundary_at_z_A": 12.02, "symbols": "Mo Mo Mo Mo Mo Mo Si Si Si Si Si Si Si Si Si Si Si Si Si Si Si Si Si Si Mo Mo Mo Mo Mo Mo Mo Mo Mo Mo Mo Mo Mo Mo Mo Mo Mo Mo Mo Mo Mo Mo Mo Mo Mo Mo Mo Mo Mo Mo Mo Mo Mo Mo Mo Mo Mo Mo Mo Mo Mo Mo Si Si Si Si Si Si Si Si Si Si Si Si Si Si Si Si Si Si Si Si Si Si Si Si Si Si Si Si Si Si Si Si Si Si Si Si Si Si Si Si Si Si Si Si Si Si Si Si Si Si Si Si Si Si Si Si Si Si Si Si Si Si Si Si Si Si Si Si Si Si Si Si Si Si Si Si Al", "lowest_form_A": [[0.06, 5.03, 0.49], [-0.24, 0.86, 22.92], [4.58, 5.03, 0.49], [4.29, 0.86, 22.92], [9.11, 5.03, 0.49], [8.82, 0.86, 22.92], [0.8, 2.63, 0.24], [2.66, 1.52, 0.98], [2.45, 4.25, 1.65], [2.05, 0.12, 22.04], [-0.24, 3.44, 22.35], [2.27, 4.42, 23.31], [5.33, 2.63, 0.24], [7.18, 1.52, 0.98], [6.98, 4.25, 1.65], [6.58, 0.12, 22.04], [4.29, 3.44, 22.35], [6.79, 4.42, 23.31], [9.86, 2.63, 0.24], [11.71, 1.52, 0.98], [11.51, 4.25, 1.65], [11.11, 0.12, 22.04], [8.82, 3.44, 22.35], [11.32, 4.42, 23.31], [0.23, 0.78, 2.06], [2.45, 2.51, 3.52], [0.18, 4.21, 5.0], [-2.09, 5.93, 6.48], [2.42, 1.66, 8.0], [0.14, 3.35, 9.44], [2.38, 5.12, 10.97], [2.23, 0.85, 12.51], [2.11, 5.24, 14.1], [-0.15, 3.45, 15.51], [2.09, 1.76, 16.99], [4.35, 0.04, 18.48], [-0.19, 4.33, 19.98], [2.08, 2.63, 21.42], [4.76, 0.78, 2.06], [6.98, 2.51, 3.52], [4.71, 4.21, 5.0], [2.43, 5.93, 6.49], [6.95, 1.65, 7.97], [4.67, 3.36, 9.44], [6.99, 5.13, 10.94], [6.74, 0.98, 12.49], [6.6, 5.19, 14.06], [4.37, 3.45, 15.53], [6.62, 1.76, 17.0], [8.88, 0.05, 18.49], [4.34, 4.33, 19.98], [6.6, 2.63, 21.43], [9.29, 0.78, 2.06], [11.5, 2.51, 3.52], [9.24, 4.21, 5.0], [6.96, 5.93, 6.48], [11.48, 1.64, 7.98], [9.21, 3.34, 9.4], [11.5, 5.12, 10.91], [11.27, 0.91, 12.51], [11.16, 5.16, 14.04], [8.89, 3.46, 15.53], [11.15, 1.76, 17.0], [13.4, 0.05, 18.48], [8.87, 4.34, 19.98], [11.13, 2.63, 21.43], [0.16, 3.35, 2.57], [0.2, 5.93, 3.02], [2.45, 5.08, 4.07], [0.18, 1.65, 4.5], [2.44, 0.8, 5.54], [2.44, 3.36, 6.0], [0.17, 2.51, 7.02], [0.17, 5.08, 7.49], [2.42, 4.22, 8.54], [0.16, 0.79, 8.94], [0.14, 5.87, 10.03], [0.07, 1.62, 11.33], [2.35, 2.61, 10.55], [-0.09, 1.71, 13.63], [2.11, 2.68, 14.43], [2.13, 0.02, 15.01], [-0.16, 0.89, 16.04], [2.1, 4.32, 16.47], [-0.17, 5.18, 17.49], [-0.17, 2.62, 17.96], [2.08, 3.46, 19.0], [2.08, 0.9, 19.47], [-0.19, 1.74, 20.48], [2.06, 5.2, 20.92], [4.69, 3.35, 2.57], [4.73, 5.93, 3.02], [6.98, 5.08, 4.06], [4.71, 1.65, 4.5], [6.97, 0.79, 5.52], [6.97, 3.36, 5.99], [4.69, 2.52, 7.03], [4.69, 5.08, 7.5], [6.95, 4.24, 8.5], [4.68, 0.8, 8.93], [4.65, 5.86, 10.06], [6.99, 2.54, 10.36], [4.47, 1.58, 11.29], [5.99, 3.35, 12.32], [4.04, 4.39, 12.9], [4.37, 1.68, 13.66], [6.66, 2.61, 14.58], [6.62, -0.01, 14.96], [4.36, 0.88, 16.05], [6.62, 4.32, 16.49], [4.35, 5.19, 17.5], [4.35, 2.62, 17.97], [6.6, 3.46, 19.01], [6.6, 0.89, 19.48], [4.34, 1.74, 20.48], [6.59, 5.2, 20.92], [9.22, 3.35, 2.57], [9.26, 5.94, 3.02], [11.5, 5.08, 4.06], [9.24, 1.65, 4.5], [11.49, 0.78, 5.52], [11.5, 3.36, 5.99], [9.23, 2.51, 7.02], [9.22, 5.09, 7.49], [11.48, 4.24, 8.49], [9.22, 0.77, 8.94], [9.22, 5.88, 10.01], [11.52, 2.51, 10.35], [9.05, 1.58, 11.31], [10.62, 3.32, 12.34], [8.7, 4.44, 12.94], [8.9, 1.72, 13.68], [11.23, 2.61, 14.57], [11.15, 0.02, 15.01], [8.89, 0.88, 16.06], [11.17, 4.32, 16.48], [8.88, 5.19, 17.5], [8.88, 2.62, 17.98], [11.14, 3.46, 19.01], [11.13, 0.89, 19.48], [8.86, 1.74, 20.48], [11.12, 5.2, 20.92], [0.05, 4.32, 12.54]], "top_of_the_easiest_route_A": [[0.06, 5.03, 0.49], [-0.24, 0.86, 22.92], [4.58, 5.03, 0.49], [4.29, 0.86, 22.92], [9.11, 5.03, 0.49], [8.82, 0.86, 22.92], [0.8, 2.63, 0.24], [2.66, 1.52, 0.98], [2.45, 4.25, 1.65], [2.05, 0.12, 22.04], [-0.24, 3.44, 22.35], [2.27, 4.42, 23.31], [5.33, 2.63, 0.24], [7.18, 1.52, 0.98], [6.98, 4.25, 1.65], [6.58, 0.12, 22.04], [4.29, 3.44, 22.35], [6.79, 4.42, 23.31], [9.86, 2.63, 0.24], [11.71, 1.52, 0.98], [11.51, 4.25, 1.65], [11.11, 0.12, 22.04], [8.82, 3.44, 22.35], [11.32, 4.42, 23.31], [0.26, 0.77, 2.06], [2.49, 2.49, 3.51], [0.24, 4.19, 5.0], [-2.02, 5.9, 6.48], [2.52, 1.61, 7.94], [0.25, 3.31, 9.45], [2.56, 5.08, 10.91], [2.37, 0.83, 12.35], [1.98, 5.24, 14.06], [-0.3, 3.57, 15.63], [2.02, 1.76, 17.03], [4.3, 0.07, 18.49], [-0.22, 4.35, 20.0], [2.06, 2.64, 21.43], [4.79, 0.77, 2.06], [7.02, 2.49, 3.51], [4.77, 4.19, 4.99], [2.51, 5.9, 6.48], [7.04, 1.61, 7.97], [4.78, 3.32, 9.41], [7.1, 5.06, 10.9], [6.74, 0.93, 12.51], [6.5, 5.2, 14.0], [4.36, 3.5, 15.55], [6.56, 1.79, 17.01], [8.83, 0.06, 18.49], [4.31, 4.35, 19.99], [6.59, 2.64, 21.43], [9.32, 0.77, 2.06], [11.54, 2.5, 3.52], [9.3, 4.19, 4.99], [7.04, 5.9, 6.48], [11.58, 1.62, 7.97], [9.3, 3.31, 9.41], [11.63, 5.07, 10.93], [11.24, 0.88, 12.48], [11.06, 5.18, 14.02], [8.84, 3.48, 15.52], [11.07, 1.78, 17.02], [13.35, 0.07, 18.48], [8.84, 4.35, 19.99], [11.11, 2.64, 21.44], [0.18, 3.34, 2.56], [0.23, 5.92, 3.01], [2.5, 5.07, 4.06], [0.23, 1.64, 4.5], [2.5, 0.76, 5.5], [2.5, 3.34, 5.98], [0.25, 2.48, 7.02], [0.24, 5.05, 7.49], [2.52, 4.2, 8.48], [0.25, 0.78, 8.98], [0.26, 5.83, 10.03], [2.59, 2.43, 10.28], [-0.06, 1.45, 11.57], [1.45, 3.25, 12.1], [-0.33, 4.41, 13.1], [2.09, 0.04, 15.0], [-0.28, 0.94, 16.06], [2.04, 4.27, 16.41], [-0.22, 5.22, 17.53], [-0.22, 2.64, 18.0], [2.04, 3.48, 19.0], [2.04, 0.92, 19.46], [-0.22, 1.75, 20.48], [2.04, 5.2, 20.92], [4.71, 3.34, 2.56], [4.76, 5.92, 3.01], [7.02, 5.07, 4.06], [4.76, 1.63, 4.49], [7.03, 0.76, 5.51], [7.03, 3.34, 5.98], [4.78, 2.49, 7.0], [4.78, 5.06, 7.48], [7.05, 4.21, 8.47], [4.79, 0.75, 8.92], [4.78, 5.83, 10.04], [7.07, 2.5, 10.34], [4.59, 1.52, 11.31], [5.97, 3.34, 12.24], [4.07, 4.38, 13.08], [4.22, 1.78, 13.69], [6.6, 2.65, 14.56], [6.54, 0.07, 15.05], [4.27, 0.95, 16.05], [6.55, 4.35, 16.48], [4.28, 5.2, 17.5], [4.29, 2.64, 17.98], [6.56, 3.48, 19.01], [6.57, 0.91, 19.48], [4.31, 1.75, 20.48], [6.57, 5.2, 20.92], [9.24, 3.34, 2.56], [9.29, 5.92, 3.01], [11.55, 5.06, 4.06], [9.28, 1.63, 4.5], [11.56, 0.77, 5.51], [11.56, 3.34, 5.98], [9.3, 2.48, 7.01], [9.3, 5.05, 7.47], [11.58, 4.19, 8.49], [9.32, 0.75, 8.92], [9.32, 5.81, 9.99], [11.64, 2.47, 10.37], [9.06, 1.52, 11.31], [10.54, 3.3, 12.26], [8.67, 4.42, 13.01], [8.87, 1.69, 13.7], [11.23, 2.59, 14.55], [11.1, 0.06, 15.0], [8.84, 0.87, 16.07], [11.08, 4.35, 16.51], [8.82, 5.2, 17.51], [8.82, 2.64, 17.98], [11.1, 3.48, 19.02], [11.1, 0.9, 19.48], [8.84, 1.75, 20.48], [11.1, 5.21, 20.92], [0.78, 1.96, 14.09]]}, "run_times": ["search for forms and paths on the learned potential PET-MAD (143 atoms): 5,126 s on 16 vCPUs (AMD EPYC).", "force constants on the learned potential PET-MAD, from which DFT's optimiser starts, 9 runs (143 atoms): 37 to 261 s each on 8 vCPUs (AMD EPYC, Intel Xeon).", "r²SCAN relaxations of forms, paths and saddles in the DFT code, 9 runs (143 atoms): 11 to 143 s each on one H100.", "search for forms and paths on the learned potential PET-MAD, 11 runs (80 to 143 atoms): 2 to 1,323 s each on 8 vCPUs (AMD EPYC, Intel Xeon).", "r²SCAN single point, with a search for lower electronic states, in the DFT code, 11 runs (143 to 432 atoms): 29 to 69 s each on one H100.", "PBEsol stresses of the perfect crystal, for its lattice, in the DFT code (3 atoms): 20 s on 16 vCPUs (AMD EPYC).", "PBEsol single point, with a search for lower electronic states, in the DFT code, 6 runs (143 to 432 atoms): 19 to 35 s each on one H100.", "RPBE stresses of the perfect crystal, for its lattice, in the DFT code (3 atoms): 19 s on 16 vCPUs (AMD EPYC).", "RPBE single point, with a search for lower electronic states, in the DFT code, 6 runs (143 to 432 atoms): 19 to 32 s each on one H100.", "r²SCAN single point, with a search for lower electronic states, in the DFT code (144 atoms): 28 s on one H200.", "PBEsol single point, with a search for lower electronic states, in the DFT code (144 atoms): 20 s on one H200.", "RPBE single point, with a search for lower electronic states, in the DFT code (144 atoms): 15 s on one H200.", "r²SCAN relaxations of forms, paths and saddles in the DFT code, 6 runs (80 atoms): 116 to 565 s each on 8 vCPUs (AMD EPYC 9755, Intel Xeon).", "r²SCAN single point, with a search for lower electronic states, in the DFT code, 8 runs (80 to 81 atoms): 231 to 701 s each on 8 vCPUs (AMD EPYC, AMD EPYC 9755, Intel Xeon).", "PBEsol single point, with a search for lower electronic states, in the DFT code, 5 runs (80 to 81 atoms): 78 to 140 s each on 8 vCPUs (AMD EPYC, AMD EPYC 9755, Intel Xeon, Intel Xeon 6975P-C).", "RPBE single point, with a search for lower electronic states, in the DFT code, 5 runs (80 to 81 atoms): 99 to 299 s each on 8 vCPUs (AMD EPYC, AMD EPYC 9755, Intel Xeon).", "r²SCAN relaxation (80 atoms): 84 s on 8 vCPUs (AMD EPYC 9755).", "rev-vdW-DF2 stresses of the perfect crystal, for its lattice, in the DFT code (3 atoms): 36 s on 16 vCPUs (Intel Xeon).", "rev-vdW-DF2 single point, with a search for lower electronic states, in the DFT code, 2 runs (80 to 81 atoms): 112 to 160 s each on 8 vCPUs (AMD EPYC, AMD EPYC 9755).", "r²SCAN relaxation (431 atoms): 20 s on one H100.", "rev-vdW-DF2 single point, with a search for lower electronic states, in the DFT code, 2 runs (431 to 432 atoms): 23 to 34 s each on one H100."]}